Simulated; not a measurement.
{"material": "amorphous Mg₄₀Si₃₆La₂₄ oxynitride with 26% N", "family": "silicate, aluminate and oxynitride glasses", "design": {"Al": 0, "Mg": 40, "Sr": 0, "La": 24, "Y": 0, "Sc": 0, "Ta": 0, "Ti": 0, "nitrogen": 26}, "nominal_atomic_percent": {"Mg": 17.32, "Si": 15.59, "La": 10.39, "O": 41.96, "N": 14.74}, "method": "One small cell of this glass, which a learned potential quenched from the melt. r²SCAN in the DFT code relaxed the atoms without spin, in a cell whose volume the potential had set, and HSE06 was run on the result. A gap lies between a cell's highest filled and lowest empty levels at Γ, so tail and defect states count. The formation energy is from the elements' crystals and O₂ and N₂ molecules, with no correction. The quench is many orders of magnitude faster than any real melt's, and the glass has no hydrogen or pores, so a deposited film may be denser or lighter. This composition may crystallise, unmix or lose nitrogen when it is really melted.", "check_against_measurements": "None of these values has been checked against measurements.", "atoms_in_the_cell": {"La": 8, "Mg": 14, "N": 12, "O": 34, "Si": 13}, "shows_crystalline_order": false, "formation_energy_ev_per_atom": -2.583, "r2scan_gap_ev": 3.18, "hse06_gap_ev": 4.041, "relaxation": {"converged": true, "steps": 6, "energy_change_ev": -0.104, "largest_force_left_ev_per_angstrom": 0.041}, "structure_from_the_learned_potential": {"cubic_cell_side_angstrom": 10.216, "positions_angstrom": {"La": [[6.055, 1.428, 5.643], [1.457, 6.568, 4.207], [0.664, 0.361, 2.252], [9.864, 0.989, 6.931], [3.735, 3.102, 3.14], [6.8, 0.121, 1.723], [4.687, 7.66, 6.2], [2.299, 2.449, 9.766]], "Mg": [[0.529, 3.302, 4.683], [0.688, 7.963, 7.342], [9.129, 5.451, 1.98], [9.199, 2.695, 0.386], [7.185, 9.154, 7.78], [6.333, 4.676, 4.384], [7.693, 6.558, 9.615], [1.554, 7.122, 0.709], [0.141, 4.93, 8.543], [4.107, 6.373, 2.252], [4.015, 9.311, 3.608], [3.248, 3.334, 6.367], [6.128, 4.105, 1.279], [5.026, 4.059, 9.076]], "N": [[1.693, 2.58, 1.892], [0.116, 4.417, 0.396], [7.512, 0.406, 9.335], [7.179, 7.529, 5.912], [0.057, 1.177, 9.649], [0.192, 7.283, 2.276], [4.126, 7.58, 0.48], [4.274, 6.018, 8.265], [8.198, 8.92, 3.283], [5.363, 2.085, 8.366], [8.488, 2.651, 4.795], [7.821, 2.484, 7.402]], "O": [[6.013, 5.55, 10.112], [9.875, 6.914, 5.894], [8.002, 6.94, 1.262], [9.418, 9.069, 8.336], [2.343, 4.039, 4.783], [5.066, 3.488, 5.387], [10.042, 3.735, 6.68], [9.077, 9.321, 0.869], [7.777, 4.992, 5.863], [1.92, 9.311, 3.886], [4.292, 3.341, 0.58], [3.844, 7.345, 3.993], [5.093, 9.859, 7.225], [0.222, 4.532, 3.151], [5.171, 4.909, 2.851], [0.942, 1.34, 4.861], [3.004, 1.579, 7.513], [7.963, 10.01, 5.919], [8.772, 1.755, 2.145], [6.403, 1.996, 3.138], [8.699, 6.094, 8.026], [1.525, 9.594, 6.482], [6.28, 7.771, 8.89], [2.016, 9.144, 0.853], [2.329, 5.403, 1.898], [2.24, 4.334, 7.978], [3.783, 0.042, 9.509], [1.427, 6.649, 8.91], [7.696, 4.193, 2.64], [7.262, 2.999, 10.12], [3.573, 0.712, 4.867], [5.881, 9.381, 4.444], [4.422, 9.953, 1.799], [2.379, 6.792, 6.593]], "Si": [[8.469, 3.516, 6.26], [3.611, 9.201, 0.57], [2.048, 0.151, 5.141], [7.433, 8.858, 4.806], [8.408, 6.463, 6.433], [4.314, 0.783, 8.128], [2.625, 5.944, 7.981], [7.017, 1.994, 8.82], [7.944, 2.674, 3.218], [8.951, 8.038, 2.04], [1.132, 4.205, 1.782], [9.157, 10.12, 9.603], [5.088, 6.822, 9.521]]}}, "structure_relaxed_by_dft": {"cubic_cell_side_angstrom": 10.216, "positions_angstrom": {"La": [[6.061, 1.457, 5.672], [1.454, 6.527, 4.215], [0.641, 0.332, 2.249], [9.841, 0.948, 6.897], [3.759, 3.08, 3.127], [6.78, 0.133, 1.67], [4.654, 7.679, 6.183], [2.286, 2.436, 9.795]], "Mg": [[0.561, 3.28, 4.652], [0.727, 7.96, 7.351], [9.115, 5.46, 1.985], [9.2, 2.695, 0.387], [7.155, 9.149, 7.788], [6.336, 4.697, 4.386], [7.693, 6.54, 9.624], [1.527, 7.074, 0.727], [0.138, 4.921, 8.517], [4.117, 6.372, 2.247], [4.004, 9.325, 3.599], [3.242, 3.347, 6.377], [6.132, 4.117, 1.298], [5.03, 4.058, 9.098]], "N": [[1.679, 2.573, 1.93], [0.108, 4.427, 0.399], [7.526, 0.412, 9.306], [7.165, 7.521, 5.909], [0.058, 1.17, 9.641], [0.159, 7.286, 2.282], [4.164, 7.589, 0.503], [4.282, 6.051, 8.264], [8.166, 8.937, 3.274], [5.386, 2.095, 8.354], [8.487, 2.63, 4.797], [7.854, 2.522, 7.414]], "O": [[6.009, 5.541, 10.112], [9.877, 6.942, 5.923], [7.959, 6.948, 1.278], [9.437, 9.041, 8.35], [2.353, 4.047, 4.782], [5.071, 3.513, 5.405], [10.076, 3.747, 6.64], [9.04, 9.321, 0.863], [7.835, 5.003, 5.809], [1.927, 9.342, 3.863], [4.286, 3.341, 0.592], [3.82, 7.357, 3.979], [5.1, 9.862, 7.242], [0.202, 4.537, 3.152], [5.18, 4.922, 2.858], [0.951, 1.338, 4.897], [3.025, 1.593, 7.508], [7.944, 9.989, 5.935], [8.773, 1.762, 2.141], [6.401, 1.995, 3.125], [8.675, 6.06, 8.026], [1.556, 9.577, 6.468], [6.308, 7.765, 8.902], [2.013, 9.107, 0.849], [2.323, 5.398, 1.897], [2.259, 4.337, 7.986], [3.779, 0.033, 9.503], [1.43, 6.645, 8.898], [7.697, 4.19, 2.658], [7.262, 3.004, 10.125], [3.584, 0.718, 4.863], [5.859, 9.373, 4.459], [4.385, 9.986, 1.799], [2.394, 6.758, 6.572]], "Si": [[8.501, 3.524, 6.242], [3.602, 9.2, 0.571], [2.064, 0.153, 5.134], [7.408, 8.861, 4.805], [8.409, 6.469, 6.435], [4.323, 0.797, 8.134], [2.631, 5.943, 7.978], [7.029, 2.007, 8.817], [7.942, 2.666, 3.221], [8.926, 8.041, 2.042], [1.119, 4.199, 1.793], [9.162, 10.115, 9.594], [5.111, 6.833, 9.532]]}}, "run_times": ["a learned potential's quench at 7 K/ps in LAMMPS, 4 melts to a run, 4 runs (399 to 402 atoms): 3,974 to 4,775 s each on 4 vCPUs (AMD EPYC).", "a learned potential's quench of 6 small cells in LAMMPS (81 atoms): 361 s on 4 vCPUs (AMD EPYC).", "r²SCAN relaxation, 6 runs (78 to 81 atoms): 42 to 61 s each on 16 vCPUs (AMD EPYC).", "r²SCAN single point, 6 runs (78 to 81 atoms): 7 to 25 s each on 16 vCPUs (AMD EPYC, Intel Xeon).", "HSE06 single point, 6 runs (78 to 81 atoms): 20 to 26 s each on 16 vCPUs (AMD EPYC)."]}